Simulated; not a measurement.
{"reaction": "ScBr3 + SiCl(CH3)3 → ScBr2Cl + SiBr(CH3)3", "what": "Exchange of ligands in the gas: Br on Sc changes places with Cl on the Si of SiCl(CH3)3.", "about": "One reaction of two uncharged molecules in the gas. The first is a precursor for atomic layer or chemical vapour deposition, a fragment of one or the product of its earlier exchanges, and the other a co-reactant, etchant, by-product or radical that it may meet. Such reactions run where doses overlap, and are only analogues of those on a surface. The reaction was listed by rule, so the same pair may react faster in another way, and its molecules may never have been made. Each is taken as a monomer, though some, such as BH3 and many of Al's, dimerise. Formulas show which atoms are joined, and no multiple bonds.", "method": {"program": "PySCF 2.15.1, in Gaussian basis sets with density fitting. Elements beyond Kr have scalar-relativistic core potentials, and lighter ones no relativity.", "search": "The learned potential OrbMol-v2 searched each molecule's shapes, conformers and spins. It sought the path from random guesses with the bonds half made, and by drawing the free molecules together, and followed each saddle down on both sides. Isomers of one complex are taken to interconvert freely.", "structures": "The lowest few forms of each molecule and the lowest path's saddles were relaxed in ωB97X-D3(BJ), in def2-TZVP with def2-SVP on C and H. So were that path's intermediates, and the reactants' complex and the deepest one where the potential binds them by over 34 kJ/mol, in one whole spin. That functional also gave the harmonic vibrations (by finite differences), the dipoles, the Mayer bond orders and the Hirshfeld charges, whose free atoms are spherical, spin-restricted Hartree–Fock ones.", "energies": "Single points on those structures in def2-TZVPD, with no counterpoise correction. ωB97M-V is the main method, and each molecule has the spin that is lowest in it. Open shells are unrestricted, and so is a singlet saddle, pair's complex or molecule with a partly filled d shell, where ωB97X-D3(BJ) finds that lower. Those states were tested for stability only in that functional, from which the others start. The d⁰ molecules of Cr, Ru and Os were tested too, unless a doubt says otherwise, but are taken as open shells only where all four functionals prefer that by 8 kJ/mol or more, since exact exchange favours it. Other singlet molecules are restricted and untested. r²SCAN has no exact exchange, and usually puts barriers too low. Spin–orbit coupling is left out, but for the levels of free O, OH and halogen atoms, which are from separate first-order PBE0 runs in our DFT code.", "CCSD(T)": "On restricted Hartree–Fock orbitals with a frozen core, in def2-TZVPP, plus MP2's change on going to def2-QZVPP. It isn't extrapolated to a complete basis. Transition metals' outer s and p shells, and the d shells of Ga to Br and In to I, are correlated in these valence bases with no counterpoise correction, which overbinds their saddles and complexes (by up to 26 kJ/mol, or 39%, in a few tests in MP2).", "thermal_terms": "Ideal gases at 1 bar, of rigid rotors with unscaled harmonic vibrations, each in one conformer. The entropy of modes under about 100 cm⁻¹ is damped by Grimme's formula. All the methods share these terms.", "rates": "Transition-state theory from the free reactants over each saddle, with Eckart's tunnelling. That is in series with their meeting, as hard spheres 5 Å across, and with the products' parting, by detailed balance with such a meeting (or for a single product, with its falling apart at kT/h). They're forward rates, in the limit of high pressure, with any complex in a steady state. An error of 10 kJ/mol changes one eightfold at 300 °C. The shared entropies' error can be tenfold too, and isn't in the spread."}, "known_errors": ["Against measurements on small molecules, ωB97M-V missed three of our five marks. Its reaction enthalpies are off by 7 kJ/mol on average (8%) in 27 cases with no transition metal, which passed, and by 20 (24%) in 14 with one, which missed. Its 16 rates of abstraction are off threefold on average, which passed. Its 12 other rates are off twentyfold, and their changes between like cases by 106%, which missed. The worst are its only two of transition metals: Ti(NMe2)4 with NH3 is ten million times too slow, for no known reason, and Fe(CO)4 with H2, which changes spin, 20,000 times too fast. Its 20 activation energies are off by 7 kJ/mol (42%), which missed. In that order CCSD(T), which lacks that Ti case, is off by 6%, 16%, elevenfold, eightfold and 21%. Four more cases have no calculated rate. Nearly all the rates are of silanes and germanes, and none is of Mo, W, Ru, Rh or Ir, nor of an exchange between centres, a silylation, an addition to an oxo or a transfer of O.", "In 47 random cases with a rate, most of them small, a separate search from other random starts gave one over ten times higher in 1 (2%), by 300,000 times, and over ten times lower in 2.", "DFT refines only the potential's lowest saddle for a stage, unless that fails. "], "molecules": {"ScBr3": {"spin": "singlet", "reacting_bonds": ["Sc–Br 2.41 Å, order 1.12"], "charges_e": ["Sc +0.59"], "dipole_D": 0.01, "symmetry_number": 6}, "SiCl(CH3)3": {"spin": "singlet", "reacting_bonds": ["Si–Cl 2.08 Å, order 1.09"], "charges_e": ["Si +0.39"], "dipole_D": 2.32, "symmetry_number": 3}, "ScBr2Cl": {"spin": "singlet", "reacting_bonds": ["Sc–Cl 2.26 Å, order 1.11"], "charges_e": ["Sc +0.63"], "dipole_D": 0.03, "symmetry_number": 2}, "SiBr(CH3)3": {"spin": "singlet", "reacting_bonds": ["Si–Br 2.24 Å, order 1.06"], "charges_e": ["Si +0.37"], "dipole_D": 2.55, "symmetry_number": 3}}, "reaction_enthalpy_at_298_K_kJ_mol": {"ωB97M-V": 3.8, "PW6B95-D3(BJ)": 4.8, "PBE0-D3(BJ)": 3.7, "r²SCAN-D4": 4.9, "CCSD(T)": 4.6, "range": "1.2 kJ/mol, of values near zero", "signs": "agree"}, "of_which_zero_point_kJ_mol": -0.1, "reaction_entropy_at_298_K_J_mol_K": 10.9, "ωB97M-V_reaction_free_energy_at_1_bar_kJ_mol": {"100 °C": -0.4, "200 °C": -1.6, "300 °C": -2.8, "400 °C": -4.1}, "paths": [{"whole_spin": "singlet", "tries": 128, "path": "The lowest found. A lower one may exist.", "stages": [{"imaginary_mode_cm-1": "157i", "enthalpy_over_the_free_reactants_at_298_K_kJ_mol": {"ωB97M-V": -6.5, "PW6B95-D3(BJ)": -10.0, "PBE0-D3(BJ)": -6.3, "r²SCAN-D4": -1.0, "range": "9.0 kJ/mol, of values near zero", "signs": "too near zero to tell"}, "of_which_zero_point_kJ_mol": 3.3, "entropy_at_298_K_J_mol_K": -173.1, "parting": ["Sc–Br 2.51 Å, order 0.74", "Si–Cl 2.70 Å, order 0.34"], "forming": ["Sc–Cl 2.36 Å, order 0.75", "Si–Br 2.83 Å, order 0.36"], "charge_on_the_first_reactants_atoms_e": -0.19, "structure_Å": "Sc 0.00 0.00 0.00; Br -1.96 -1.16 0.84; Br 1.94 -1.28 -0.75; Br 0.96 1.84 1.41; C 2.42 2.10 -2.81; H 3.41 2.49 -3.09; H 1.66 2.48 -3.51; H 2.45 1.00 -2.89; Si 2.10 2.63 -1.06; C 3.66 2.24 -0.12; H 4.51 2.57 -0.75; H 3.70 2.73 0.85; H 3.76 1.15 0.02; C 1.45 4.34 -0.86; H 2.10 5.01 -1.45; H 1.47 4.67 0.19; H 0.42 4.44 -1.24; Cl -0.32 1.62 -1.69"}], "lowest_complexes_found": [{"what": "the reactants' complex", "enthalpy_over_the_free_reactants_at_298_K_kJ_mol": {"ωB97M-V": -97.5, "PW6B95-D3(BJ)": -98.1, "PBE0-D3(BJ)": -99.2, "r²SCAN-D4": -94.9, "range": "4.3 kJ/mol, 4% of their mean size", "signs": "agree"}, "entropy_at_298_K_J_mol_K": -156.1, "parting": ["Sc–Br 2.44 Å, order 0.98", "Si–Cl 2.17 Å, order 0.78"], "forming": ["Sc–Cl 2.53 Å, order 0.47", "Si–Br 4.13 Å, order 0.00"], "charge_on_the_first_reactants_atoms_e": -0.32}]}], "rates": {"°C": [100, 200, 300, 400], "log10_rate_constant_cm3_per_molecule_and_s": {"ωB97M-V": [-14.7, -14.8, -14.8, -14.9], "PW6B95-D3(BJ)": [-14.2, -14.4, -14.5, -14.6], "PBE0-D3(BJ)": [-14.7, -14.8, -14.9, -14.9], "r²SCAN-D4": [-15.4, -15.4, -15.4, -15.3], "range": [1.2, 1.0, 0.9, 0.7]}, "ωB97M-V_log10_chance_per_collision": [-5.1, -5.2, -5.3, -5.4], "ωB97M-V_limited_at_300_°C_by": "a saddle", "ωB97M-V_tunnelling_factor_at_the_highest_saddle": [1.0, 1.0, 1.0, 1.0]}, "doubts": ["Some of these results are doubtful; see the notes after them."], "notes_on_the_results": {"doubts": ["Its highest saddle lies below the free reactants in electronic energy, where transition-state theory overstates the rate. No barrier was sought on the way into the complex before it."]}, "run_times": ["search over shapes, conformers and spins, with the learned potential OrbMol-v2, 4 runs (4 to 14 atoms): 16 to 29 s each on 4 vCPUs (AMD EPYC, Intel Xeon).", "ωB97X-D3(BJ) relaxations and vibrations, and single points in four functionals, in PySCF, 4 runs (4 to 14 atoms): 132 to 279 s each on 8 vCPUs (AMD EPYC, Intel Xeon).", "search for a reaction's path, with the learned potential OrbMol-v2, 2 runs (18 atoms): 356 to 473 s each on 16 vCPUs (AMD EPYC, Intel Xeon).", "ωB97X-D3(BJ) saddle search and vibrations, and single points in four functionals, in PySCF (18 atoms): 2,116 s on 16 vCPUs (AMD EPYC).", "ωB97X-D3(BJ) relaxation of a complex, its vibrations, and single points in four functionals, in PySCF (18 atoms): 4,367 s on 16 vCPUs (Intel Xeon).", "CCSD(T) in a triple-zeta basis, and MP2 in that and a quadruple-zeta one, in PySCF, 2 runs (4 atoms): 346 to 364 s each on 8 vCPUs (AMD EPYC).", "CCSD(T) in a triple-zeta basis, and MP2 in that and a quadruple-zeta one, in PySCF, 2 runs (14 atoms): 504 to 935 s each on 16 vCPUs (AMD EPYC)."]}